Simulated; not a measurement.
{"formula": "Cs2PbTa2O7", "space_group": "Imm2", "property": "band gap", "method": {"name": "HSE06, without phonons or spin–orbit coupling, but for the values that name the coupling", "program": "dft"}, "notes": ["HSE06's band edges were sought on its k-mesh, at points where the ground state's bands lie at or near their edges, and where its own levels pointed to a narrower gap. So a place that symmetry doesn't fix is usually taken from those bands, and is only rough.", "The change that spin–orbit coupling makes to the gap is from HSE06 made self-consistent with it.", "Coordinates of k are in the reciprocal axes of the conventional cell."], "values": {"band_gap_eV": 4.1, "gap_type": "indirect", "valence_top_at": "zone-boundary point k = (0, 0.5, 0.5)", "conduction_bottom_at": "Γ", "least_direct_gap_eV": 4.77, "least_direct_gap_at": "near k = (0.08, 0.83, 0.02)", "band_gap_with_spin_orbit_eV": 4.06, "least_direct_gap_with_spin_orbit_eV": 4.66}, "structure": {"cell": {"a": 4.014, "b": 24.018, "c": 4.101}, "sites": [["Cs", "4d", 0, 0.1911, 0], ["Pb", "2a", 0, 0, 0.0716], ["Ta", "4d", 0, 0.4122, 0.0178], ["O", "2b", 0, 0.5, 0.9483], ["O", "4d", 0, 0.0805, 0.4734], ["O", "4d", 0, 0.3356, 0.9882], ["O", "4d", 0, 0.4174, 0.4805]], "relaxed_in": "r²SCAN", "starting_structure": "a guess, made by putting other elements into another crystal's structure, and relaxing or resizing it with learned potentials"}, "ground_state": {"method": "r²SCAN", "program": "dft", "energy_above_hull_meV_per_atom": 18, "band_gap_eV": 3.27, "band_gap_with_spin_orbit_eV": 3.24, "magnetic_order": "none"}, "notes_on_the_results": {"on_the_method": {"known_error": "In our tests on 35 oxides of early transition metals to which it gave over 4 eV, HSE06's gap was always wider than the measured one, mostly an edge of absorption, by 1.0 eV on average."}}, "run_times": {"this_property": ["HSE06 single point with band energies, 2 runs (12 atoms, 25 k-points): 10 s (bands at 2 k-points) and 13 s (bands at 7 k-points) on 16 vCPUs (AMD EPYC).", "HSE06+SOC single point with band energies (12 atoms, 25 k-points, bands at 2 k-points): 97 s on 16 vCPUs (Intel Xeon).", "Together these used 32 vCPU-minutes."]}}